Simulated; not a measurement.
{"formula": "SrLa2IrO6", "space_group": "P2_1/c", "property": "surface energy and band edges", "of": {"face": "(1 0 -2)", "termination": "half a plane of O, with half a plane of Ir at 0.41 Å, half a plane of O at 0.82 Å and LaO at 1.55 Å beneath it as cut"}, "method": {"name": "r²SCAN on a slab", "program": "dft"}, "notes": ["The cut isn't flat, but goes round some atoms.", "The cut breaks 16.2 La–O (2.44 to 3.10 Å), 6.5 Ir–O (2.00 to 2.07 Å) and 3.2 Sr–O (2.45 Å) bonds per nm², for the two new faces together.", "The slab is bare and stoichiometric. A learned potential (PET-OMat) chose its cut and starting positions, from which r²SCAN relaxed it, with its middle held.", "The values leave out spin–orbit coupling.", "The remaining notes are on the crystal's structure and ground state.", "The ground state's band edges weren't searched for again with spin–orbit coupling, so its gap with that may be too wide. The ground state's two gaps alone don't show whether spin–orbit coupling has inverted the bands.", "With spin–orbit coupling a gap in r²SCAN is usually too narrow, unless the bands are inverted, so it needn't be nearer the real one than the gap without.", "The magnetic orders were compared without spin–orbit coupling, which is strong on Ir, and can change which is lowest.", "r²SCAN can choose the wrong magnetic order, or give one to a crystal that really has none."], "caution": "Some of these results are doubtful; see the notes after them.", "values": {"surface_energy_J_per_m2": null, "ionisation_energy_eV": null, "electron_affinity_eV": null}, "structure": {"cell": {"a": 5.729, "b": 6.09, "c": 10.166, "beta": 124.54}, "sites": [["La", "4e", 0.2287, 0.0588, 0.7445], ["Sr", "2a", 0, 0, 0], ["Ir", "2d", 0.5, 0, 0.5], ["O", "4e", 0.1578, 0.1684, 0.4495], ["O", "4e", 0.2657, 0.7224, 0.4259], ["O", "4e", 0.4006, 0.0655, 0.2737]], "relaxed_in": "r²SCAN", "starting_structure": "a guess, made by putting other elements into a known structure and scaling its cell", "slab": {"atoms": 120, "thickness_A": 28.4, "surface_cell": {"a": 6.09, "b": 10.13, "gamma": 90.0}}}, "ground_state": {"method": "r²SCAN", "program": "dft", "energy_above_hull_meV_per_atom": 75, "magnetic_order": "antiferromagnetic"}, "notes_on_the_results": {"notes": ["More than 3.5 Å below the face, neighbouring atoms move 0.7 Å against each other as the slab relaxes, so it may no longer be a piece of this crystal. So its figures are unreliable, and none is given as a value.", "The remaining notes are on the crystal's structure and ground state.", "Without a U, the gap in r²SCAN of a compound with moments on an open d shell can be several times too narrow.", "Spin–orbit coupling takes the ground state's largest spin moment from 0.49 to 0.26 μB."], "on_the_method": {"known_error": "None applies, since it gives no value."}}, "run_times": {"this_property": ["The learned potential PET-OMat, first guess at the structure, which DFT may not use (40 atoms): 17 s on 4 vCPUs (AMD EPYC).", "The learned potential PET-OMat, screening and relaxations of candidate slabs, 5 runs: from 1.9 min (at most 96 atoms, 1 face) to 10 min (at most 200 atoms, 9 faces) on 16 vCPUs (Intel Xeon), summing to 21 min.", "r²SCAN relaxation in a fixed cell, 6 runs (spin-polarised, cell with vacuum): from 2.7 min (80 atoms, 9 k-points, 8 steps) to 14 min (80 atoms, 24 k-points, 9 steps) on 16 vCPUs, summing to 46 min.", "r²SCAN relaxation in a fixed cell (120 atoms, 24 k-points, spin-polarised, cell with vacuum, 15 steps): 18 min on 32 vCPUs (Intel Xeon).", "r²SCAN single point, 10 runs (spin-polarised): from 21 s (40 atoms, 60 k-points) to 5.6 min (120 atoms, 10 k-points, cell with vacuum) on 16 vCPUs, summing to 25 min.", "r²SCAN single point (120 atoms, 54 k-points, spin-polarised, cell with vacuum): 16 min on 32 vCPUs (Intel Xeon).", "r²SCAN single point with band energies, 4 runs (spin-polarised): from 24 s (40 atoms, 12 k-points, bands at 1 k-point) to 6.6 min (120 atoms, 10 k-points, bands at 14 k-points, cell with vacuum) on 16 vCPUs, summing to 13 min.", "r²SCAN single point with band energies (120 atoms, 54 k-points, bands at 14 k-points, spin-polarised, cell with vacuum): 15 min on 32 vCPUs (Intel Xeon).", "HSE06 single point with band energies (40 atoms, 12 k-points, bands at 2 k-points, spin-polarised): 2.2 min on 32 vCPUs (Intel Xeon).", "HSE06 single point, 2 runs (80 atoms, spin-polarised, cell with vacuum): 11 min (4 k-points) and 13 min (3 k-points) on 16 vCPUs (Intel Xeon).", "Together these used 62 vCPU-hours.", "These runs were for 3 cuts of its faces together."]}}